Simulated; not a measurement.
{"formula": "RaSiN2", "space_group": "Cmce", "property": "orbital make-up of the electronic states", "method": {"name": "r²SCAN, with Löwdin's projections of the states", "program": "our DFT code", "known_error": "In our tests on 61 crystals, our DFT code and VASP agreed within 0.05 eV on a centre and 1 point on a share nine times in ten, but another choice of orbitals often changes a share by 10 to 60% of itself, and typically moves a centre by 0.1 eV, or by 0.3 for an early metal's d and 0.7 for a metal's p."}, "notes": ["Our DFT code projects the states on free atoms' orbitals, made orthogonal by Löwdin's method, and our own script averages over energy, so counts and shares are approximate.", "A shell's centre is the mean energy of the middle 80% of its filled states, over all its element's atoms, and its marks are the means around their 10% and 90% points. Its count includes its share of the bonds, so a formally empty shell has one too.", "What a shell has below the lowest energy that is counted, as in the 2s bands of N, O and F, is left out, so its count can be short.", "Energies are from the valence-band top, and states are counted down to −12 eV. A shell may have gaps between its marks, so its centre is a mean and needn't be a level. Weight in a distant band can pull a mark far out, and the centre too.", "The shares of the highest filled and the lowest empty state are means over any states that are degenerate with them. Those within 0.3 eV can differ, since a flatter band nearby can outweigh that state.", "The empty d shell of Ra is projected on for the shares, and not for the counts.", "The d shell of Ra is wide enough to take in part of the neighbours' states, so its weight in the filled states can be too high.", "The values leave out spin–orbit coupling.", "The remaining notes are on the crystal's structure and ground state.", "Nearly all the compounds of Ra from which the hull is built are copies of like elements' compounds, so a missing competing phase is likelier than usual.", "The gap in r²SCAN is typically 20 to 30% too narrow, by our tests."], "caution": "Some of these results are doubtful; see the notes after them.", "structure": {"cell": {"a": 5.674, "b": 11.75, "c": 7.762}, "sites": [["Ra", "8f", 0, 0.1615, 0.0629], ["Si", "8f", 0, 0.0453, 0.6398], ["N", "8e", 0.25, 0.4133, 0.25], ["N", "8f", 0, 0.0998, 0.4264]], "relaxed_in": "r²SCAN", "starting_structure": "a guess, made by putting other elements into another crystal's structure, with its cell estimated from like compounds, by learned potentials and a fit to DFT's volumes"}, "values": {"filled_shells": {"Si 3p": {"electrons_per_atom": 1.2, "centre_eV": -4.31, "lower_mark_eV": -7.6, "upper_mark_eV": -2.2}, "N 2p": {"electrons_per_atom": 4.7, "centre_eV": -2.47, "lower_mark_eV": -6.2, "upper_mark_eV": -0.5}}, "shares_within_0.3_eV_of_the_valence_band_top_percent": {"N 2p": 88, "Ra 6d": 7, "the rest": 5}, "shares_within_0.3_eV_of_the_conduction_band_bottom_percent": {"Ra 6d": 29, "N 2p": 5, "Si 3p": 2, "the rest": 64}, "shares_of_the_highest_filled_state_percent": {"N 2p": 94, "Ra 6d": 3, "the rest": 3}, "shares_of_the_lowest_empty_state_percent": {"Ra 6d": 10, "the rest": 89}}, "ground_state": {"method": "r²SCAN", "program": "our DFT code", "energy_above_hull_meV_per_atom": 0, "magnetic_order": "none"}, "notes_on_the_results": {"notes": ["The rest of the states lies in shells that aren't named, such as most elements' outer s, or in no orbital, as between the atoms. At the conduction-band bottom it is so large that the named shells are a poor description. Most metals' empty p shells aren't projected on, so their neighbours' counts and shares take in part of that weight."]}, "run_times": {"this_property": ["Our DFT code, r²SCAN single point with density of states, 2 runs (16 atoms, 100 k-points, 847-point k-mesh for the density of states): 27 to 32 s each on 16 vCPUs (Intel Xeon).", "Of these, the runs added for the analysis of the shells (methods run: r²SCAN) used 8.5 vCPU-minutes.", "Of these, the runs added for the analysis of the band edges (methods run: r²SCAN) used 7.2 vCPU-minutes.", "A calculation may also rest on runs that weren't added for it."]}}